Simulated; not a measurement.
{"formula": "Hf2Fe9Al8", "space_group": "R-3m", "property": "altermagnetism and spin splitting", "method": {"name": "r²SCAN", "program": "dft", "known_error": "Its classing of a given order agreed with a second analysis for all 137 antiferromagnets in our tests, so it is as sure as the calculated order and structure."}, "notes": ["The values leave out spin–orbit coupling.", "The remaining notes are on the crystal's structure and ground state.", "r²SCAN can give a metal moments that are too large, or that the real one lacks, and can choose the wrong order."], "values": {"is_altermagnet": false, "largest_spin_moment_within_a_sphere_μB": 2.26}, "structure": {"cell": {"a": 8.567, "c": 12.446}, "sites": [["Hf", "6c", 0, 0, 0.3689], ["Fe", "9d", 0.5, 0, 0.5], ["Fe", "18h", 0.1639, 0.8361, 0.4964], ["Al", "6c", 0, 0, 0.1253], ["Al", "18f", 0.3205, 0, 0]], "relaxed_in": "r²SCAN", "starting_structure": "a guess, made by putting other elements into another crystal's structure, and relaxing or resizing it with learned potentials"}, "ground_state": {"method": "r²SCAN", "program": "dft", "energy_above_hull_meV_per_atom": 0, "magnetic_order": "antiferromagnetic"}, "notes_on_the_results": {"notes": ["In the calculated order, spins are parallel out to 2.49 Å, and opposed in all of the Fe2–Fe2 pairs at 4.06 Å and in all of the Fe1–Fe2 pairs at 4.19 Å. An element's sites are numbered as they come in the structure. The real crystal's pattern can be another.", "It isn't an altermagnet, since a translation takes one spin's atoms to the other's, which makes the two spins' bands the same at every k-point. None of the orders that were searched is one."]}}